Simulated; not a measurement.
{"formula": "Cs2S2O7", "space_group": "C2/c", "property": "orbital make-up of the electronic states", "method": {"name": "r²SCAN, with Löwdin's projections of the states", "program": "our DFT code", "known_error": "In our tests on 61 crystals, our DFT code and VASP agreed within 0.05 eV on a centre and 1 point on a share nine times in ten, but another choice of orbitals often changes a share by 10 to 60% of itself, and typically moves a centre by 0.1 eV, or by 0.3 for an early metal's d and 0.7 for a metal's p."}, "notes": ["Our DFT code projects the states on free atoms' orbitals, made orthogonal by Löwdin's method, and our own script averages over energy, so counts and shares are approximate.", "A shell's centre is the mean energy of the middle 80% of its filled states, over all its element's atoms, and its marks are the means around their 10% and 90% points. Its count includes its share of the bonds, so a formally empty shell has one too.", "Energies are from the valence-band top, and states are counted down to −12 eV, or −17 for Cs 5p. A shell may have gaps between its marks, so its centre is a mean and needn't be a level. Weight in a distant band can pull a mark far out, and the centre too.", "The shares of the highest filled and the lowest empty state are means over any states that are degenerate with them. Those within 0.3 eV can differ, since a flatter band nearby can outweigh that state.", "The empty d shell of Cs isn't projected on, so the other atoms' shares take in part of that weight.", "These states are calculated without spin–orbit coupling, which would split Cs 5p.", "The remaining notes are on the crystal's structure and ground state.", "The gap in r²SCAN is typically 20 to 30% too narrow, by our tests."], "caution": "Some of these results are doubtful; see the notes after them.", "structure": {"cell": {"a": 13.516, "b": 7.917, "c": 7.995, "beta": 90.56}, "sites": [["Cs", "8f", 0.144, 0.1609, 0.3313], ["S", "8f", 0.0946, 0.312, 0.8397], ["O", "4e", 0, 0.5895, 0.25], ["O", "8f", 0.0538, 0.2093, 0.9726], ["O", "8f", 0.1401, 0.2118, 0.7088], ["O", "8f", 0.1539, 0.4537, 0.895]], "relaxed_in": "r²SCAN", "starting_structure": "a guess, made by putting other elements into another crystal's structure, and relaxing or resizing it with learned potentials"}, "values": {"filled_shells": {"Cs 5p": {"electrons_per_atom": 6.0, "centre_eV": -5.54, "lower_mark_eV": -6.3, "upper_mark_eV": -4.5}, "S 3p": {"electrons_per_atom": 1.3, "centre_eV": -6.0, "lower_mark_eV": -10.5, "upper_mark_eV": -3.4}, "O 2p": {"electrons_per_atom": 4.9, "centre_eV": -2.61, "lower_mark_eV": -6.6, "upper_mark_eV": -0.3}}, "shares_within_0.3_eV_of_the_valence_band_top_percent": {"O 2p": 99, "the rest": 1}, "shares_within_0.3_eV_of_the_conduction_band_bottom_percent": {"O 2p": 9, "S 3p": 2, "the rest": 89}, "shares_of_the_highest_filled_state_percent": {"O 2p": 98, "the rest": 2}, "shares_of_the_lowest_empty_state_percent": {"O 2p": 7, "S 3p": 2, "the rest": 91}}, "ground_state": {"method": "r²SCAN", "program": "our DFT code", "energy_above_hull_meV_per_atom": 0, "magnetic_order": "none"}, "notes_on_the_results": {"notes": ["What a shell has below the lowest energy that is counted, as in the 2s bands of N, O and F, is left out, so its count can be short. That limit may run through a band here, so the marks and centres of S 3p may depend on it.", "The highest energy at which Cs 5p holds most of the states is −5.22 eV, with no empty range between that and the next filled states.", "The rest of the states lies in shells that aren't named, such as most elements' outer s, or in no orbital, as between the atoms. At the conduction-band bottom it is so large that the named shells are a poor description. Most metals' empty p shells aren't projected on, so their neighbours' counts and shares take in part of that weight."]}, "run_times": {"this_property": ["Our DFT code, r²SCAN single point with density of states (22 atoms, 4×4×4 k-mesh, 448-point k-mesh for the density of states): 35 s on 16 vCPUs (AMD EPYC)."]}}